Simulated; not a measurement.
{"material": "amorphous Si₉₂Sc₈ oxide", "family": "silicate, aluminate and oxynitride glasses", "design": {"Al": 0, "Mg": 0, "Sr": 0, "La": 0, "Y": 0, "Sc": 8, "Ta": 0, "Ti": 0, "nitrogen": 0}, "nominal_atomic_percent": {"Si": 31.08, "Sc": 2.7, "O": 66.22}, "method": "One small cell of this glass, which a learned potential quenched from the melt. r²SCAN in the DFT code relaxed the atoms without spin, in a cell whose volume the potential had set, and HSE06 was run on the result. A gap lies between a cell's highest filled and lowest empty levels at Γ, so tail and defect states count. The formation energy is from the elements' crystals and O₂ and N₂ molecules, with no correction. The quench is many orders of magnitude faster than any real melt's, and the glass has no hydrogen or pores, so a deposited film may be denser or lighter. This composition may crystallise or unmix when it is really melted.", "check_against_measurements": "None of these values has been checked against measurements.", "atoms_in_the_cell": {"O": 53, "Sc": 2, "Si": 25}, "shows_crystalline_order": false, "formation_energy_ev_per_atom": -2.964, "r2scan_gap_ev": 4.952, "hse06_gap_ev": 6.285, "relaxation": {"converged": true, "steps": 8, "energy_change_ev": -0.117, "largest_force_left_ev_per_angstrom": 0.034}, "structure_from_the_learned_potential": {"cubic_cell_side_angstrom": 10.649, "positions_angstrom": {"O": [[4.169, 6.503, 0.139], [9.093, 6.423, 4.442], [1.666, 6.561, 0.767], [8.942, 0.213, 5.342], [4.651, 4.526, 4.365], [5.787, 8.428, 10.286], [6.569, 6.426, 4.645], [4.254, 7.276, 4.418], [6.169, 3.863, 2.598], [1.218, 3.83, 8.773], [7.744, 4.423, 5.686], [4.083, 2.717, 2.042], [1.557, 3.369, 3.561], [9.444, 0.055, 10.024], [5.234, 0.997, 8.443], [7.081, 1.527, 6.619], [6.047, 3.524, 7.856], [3.545, 5.313, 2.245], [3.975, 0.333, 6.258], [7.676, 1.949, 3.511], [3.67, 4.406, 8.363], [5.817, 0.047, 1.159], [5.832, 5.952, 8.971], [10.352, 8.245, 0.302], [5.806, 8.376, 2.367], [0.218, 4.74, 5.336], [4.002, 7.695, 8.43], [3.251, 7.984, 2.17], [1.017, 3.848, 0.865], [3.008, 10.036, 8.584], [5.213, 1.632, 4.25], [8.339, 1.664, 1.108], [10.467, 5.647, 9.957], [2.24, 3.516, 6.269], [6.308, 10.143, 5.16], [8.069, 6.916, 6.82], [0.268, 1.978, 5.371], [7.723, 9.588, 7.205], [1.442, 7.766, 9.095], [8.735, 8.26, 9.049], [0.407, 5.587, 2.857], [0.829, 7.34, 4.791], [4.102, 9.855, 3.853], [10.08, 0.845, 3.114], [9.818, 2.861, 9.955], [7.579, 1.799, 9.231], [10.13, 8.529, 6.787], [2.826, 1.885, 8.15], [2.11, 8.496, 6.699], [9.736, 3.378, 2.558], [7.928, 9.093, 0.85], [4.966, 5.693, 6.556], [0.713, 9.996, 4.975]], "Sc": [[5.818, 1.72, 2.177], [6.603, 3.241, 4.623]], "Si": [[6.306, 9.174, 1.008], [3.14, 6.588, 1.35], [0.772, 8.593, 5.811], [0.577, 4.029, 2.414], [1.09, 3.371, 5.143], [4.408, 8.391, 3.226], [2.612, 8.49, 8.229], [9.103, 9.119, 10.387], [10.642, 6.035, 4.359], [8.85, 1.581, 10.203], [7.532, 0.033, 6.054], [0.282, 4.061, 10.057], [5.053, 6.015, 4.997], [4.849, 0.196, 4.896], [4.526, 4.106, 2.702], [5.156, 4.889, 7.944], [4.992, 7.2, 9.614], [10.366, 0.591, 4.71], [7.91, 6.007, 5.462], [2.479, 3.424, 7.879], [8.988, 1.949, 2.585], [8.673, 8.285, 7.446], [3.757, 0.621, 7.847], [6.474, 1.979, 8.094], [0.619, 7.057, 10.317]]}}, "structure_relaxed_by_dft": {"cubic_cell_side_angstrom": 10.649, "positions_angstrom": {"O": [[4.059, 6.6, 0.057], [9.112, 6.492, 4.484], [1.625, 6.596, 0.846], [8.957, 0.237, 5.414], [4.667, 4.576, 4.34], [5.802, 8.437, 10.259], [6.587, 6.481, 4.623], [4.265, 7.315, 4.417], [6.114, 3.792, 2.569], [1.261, 3.842, 8.792], [7.759, 4.419, 5.581], [3.953, 2.752, 2.108], [1.517, 3.365, 3.573], [9.455, 0.029, 9.903], [5.211, 1.054, 8.518], [7.066, 1.472, 6.684], [6.094, 3.538, 7.859], [3.618, 5.389, 2.203], [4.03, 0.283, 6.314], [7.624, 1.89, 3.442], [3.707, 4.373, 8.326], [5.794, 0.053, 1.147], [5.816, 5.947, 8.992], [10.354, 8.265, 0.28], [5.812, 8.379, 2.334], [0.179, 4.729, 5.338], [4.05, 7.72, 8.349], [3.256, 8.043, 2.172], [0.985, 3.854, 0.886], [3.031, 10.034, 8.633], [5.159, 1.655, 4.304], [8.476, 1.567, 1.082], [10.502, 5.656, 9.944], [2.235, 3.545, 6.258], [6.339, 10.155, 5.141], [8.029, 6.845, 6.846], [0.293, 1.963, 5.41], [7.701, 9.511, 7.192], [1.509, 7.757, 9.139], [8.73, 8.198, 9.045], [0.358, 5.569, 2.874], [0.883, 7.313, 4.807], [4.144, 9.888, 3.847], [10.067, 0.827, 3.162], [9.852, 2.853, 9.913], [7.58, 1.811, 9.276], [10.109, 8.448, 6.772], [2.791, 1.863, 8.107], [2.096, 8.525, 6.723], [9.704, 3.346, 2.588], [7.934, 9.138, 0.808], [5.026, 5.693, 6.547], [0.703, 9.98, 5.005]], "Sc": [[5.628, 1.69, 2.22], [6.618, 3.223, 4.547]], "Si": [[6.309, 9.195, 0.982], [3.13, 6.663, 1.343], [0.764, 8.571, 5.82], [0.529, 4.017, 2.43], [1.065, 3.374, 5.152], [4.431, 8.42, 3.214], [2.638, 8.499, 8.239], [9.1, 9.114, 10.34], [10.641, 6.038, 4.376], [8.9, 1.556, 10.173], [7.538, 0.01, 6.089], [0.298, 4.066, 10.06], [5.08, 6.05, 4.984], [4.875, 0.195, 4.935], [4.499, 4.136, 2.702], [5.187, 4.889, 7.936], [4.988, 7.226, 9.579], [10.372, 0.588, 4.743], [7.906, 6.012, 5.439], [2.492, 3.419, 7.86], [8.982, 1.899, 2.579], [8.651, 8.218, 7.441], [3.772, 0.615, 7.887], [6.479, 1.985, 8.128], [0.63, 7.068, 10.337]]}}, "run_times": ["a learned potential's quench at 7 K/ps in LAMMPS, 4 melts to a run, 4 runs (400 to 402 atoms): 3,838 to 4,207 s each on 4 vCPUs (AMD EPYC).", "a learned potential's quench of 6 small cells in LAMMPS (80 atoms): 182 s on 4 vCPUs (AMD EPYC).", "r²SCAN relaxation, 6 runs (80 atoms): 24 to 54 s each on 16 vCPUs (AMD EPYC, Intel Xeon).", "r²SCAN single point, 6 runs (80 atoms): 5 to 13 s each on 16 vCPUs (AMD EPYC, Intel Xeon).", "HSE06 single point, 6 runs (80 atoms): 11 to 41 s each on 16 vCPUs (AMD EPYC, Intel Xeon)."]}